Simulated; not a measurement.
{"material": "P6₃/mmc WSe₂(0001) on P4mm BaTiO₃(100)", "family": "junctions of semiconductors and insulators", "design": {"substrate": "BaTiO3", "film": "WSe2", "fit": 1}, "method": "One abrupt interface between two stoichiometric slabs in vacuum, at 0 K, with the film strained to the substrate. Indices are on the axes of each space group's standard setting. Each crystal was relaxed beforehand in r²SCAN+rVV10 in VASP. The learned potential PET-MAD ranked its faces and endings, and with D3 chose the arrangement, and but for magnetic metals and some other magnets set the film's thinning and inner displacements and each slab's far face, which DFT holds as they are. r²SCAN+rVV10 in our DFT code (PAW, 480 eV, dipole correction) relaxed up to 6 Å on each side of the interface, and the same atoms of each slab alone, for up to three pairs of endings. The values are those of the pair with the highest work of separation less the cost of its two cuts, which is the potential's less what the bare slabs gain in DFT. Band edges are those of the unstrained bulk crystals in HSE06, plus any spin–orbit shift from r²SCAN in VASP, lined up by the atoms' potentials in each slab's middle, and followed to the interface along any field there.", "check_against_measurements": {"summary": "The valence offsets were compared with published measurements on 103 pairs, whatever face was measured, and the conduction offsets on 40, many of them derived from measured gaps. They were 0.91 and 0.93 eV off (root mean square). Half of the valence offsets were within 0.38 eV, but 19 missed by over 1 eV, and the worst by 3.9 eV. Sorted afterwards, those with a face that is said to be made neutral by a partly filled plane, or with a warning of a field, did no better than predicting no change, and those with a gap of over 6 eV were about 1.2 eV off. The work and the dipole are unchecked. About a fifth of the library was added after this comparison: most of its magnets, ordered alloys and semimetals, every crystal of over 24 atoms, and those with Pr, Nd or a noble gas.", "properties": {"valence offset": {"bar": "missed, with a mean error in a change of 0.92 eV, against a bar of 0.35 and 1.76 for predicting no change", "least_change_taken_as_resolved": "0.95 eV"}, "conduction offset": {"bar": "missed, with a mean error in a change of 0.70 eV, against a bar of 0.35 and 1.42 for predicting no change", "least_change_taken_as_resolved": "0.95 eV"}}}, "warnings": ["Nothing tests how far the two crystals would react in time, or whether this interface could be grown. Other faces, endings or oxygen contents can give very different values."], "caution": "Some of these results are doubtful; see the notes after them.", "substrate": {"formula": "BaTiO3", "space_group": "P4mm", "lattice_lengths_A": [3.976, 3.976, 4.038], "face": "(100)", "cells_in_the_ending": 1, "outer_planes_before_relaxing": "TiO₂, BaO at 2.0 Å", "on_the_relaxed_bare_face": "each element's outermost atom lies at a depth of 0.0 Å for O, 0.1 Å for Ti and 1.9 Å for Ba", "hse06_gap_eV": 3.28, "r2scan_rvv10_gap_without_spin_orbit_coupling_eV": 2.21, "spin_orbit_coupling_included": true, "bare_ionisation_energy_eV": 7.45, "bare_electron_affinity_eV": 4.17}, "film": {"formula": "WSe2", "space_group": "P6_3/mmc", "lattice_lengths_A": [3.299, 3.299, 13.083], "face": "(0001)", "cells_in_the_ending": 1, "outer_planes_before_relaxing": "Se, W at 1.7 Å", "on_the_relaxed_bare_face": "each element's outermost atom lies at a depth of 0.0 Å for Se and 1.7 Å for W", "note": "The lattice lengths are the unstrained crystal's, and the bare levels the strained film's.", "hse06_gap_eV": 1.42, "r2scan_rvv10_gap_without_spin_orbit_coupling_eV": 1.12, "spin_orbit_coupling_included": true, "bare_ionisation_energy_eV": 5.17, "bare_electron_affinity_eV": 3.75}, "fit": "5 cells of WSe₂(0001) on 3 of BaTiO₃(100), with [1-100] along [011], in 48.2 Å² and 135 atoms; the film is strained by +3.2% and −1.0% in the plane and −0.2% along its normal", "values": {"valence_offset_eV": 1.96, "conduction_offset_eV": 0.09, "work_of_separation_J_per_m2": 0.54, "shortest_distance_across_A": 2.96, "interface_dipole_eV": -0.32, "alignment": "between types I and II, as the two conduction edges are nearly level"}, "standard_errors": {}, "definitions": {"valence_offset_eV": "The film's valence edge less the substrate's.", "conduction_offset_eV": "The film's conduction edge less the substrate's.", "work_of_separation_J_per_m2": "The energy to part the interface into two relaxed slabs, with the film still strained.", "shortest_distance_across_A": "The shortest distance between an atom of the substrate and one of the film.", "interface_dipole_eV": "How far joining raises the film's levels against the substrate's, from where a common vacuum level puts them."}, "search": ["the learned potential PET-MAD, with D3's dispersion, relaxed 32 placings of 2 pairs of endings, and has a work of separation of 0.49 J/m² for this one", "BaTiO₃ ends, before relaxing and in one cell of its face, in TiO₂, BaO at 2.0 Å", "WSe₂ ends, before relaxing and in one cell of its face, in Se, W at 1.7 Å"], "other_endings": ["in the same DFT with BaTiO₃ ending in BaO, TiO₂ at 2.0 Å, which ranks 0.12 J/m² behind: valence offset −0.60 eV, conduction offset −2.47 eV, dipole +0.74 eV and work of separation 0.41 J/m², with a bare ionisation energy of 3.83 eV for BaTiO₃ and Se–O nearest across (its joined cell's furthest atom, of Se, moved 1.82 Å; less sure, for a field in a slab, a rearranged joined cell and a rearranged bare slab)"], "bonding": "shortest distance across 2.96 Å (Se–Ti, the film's atom first); contacts within 1.17 times their covalent radii and 0.7 Å of both atoms' shortest: Se–Ti 6.2 per nm² at 2.96–3.23 Å", "structure": {"cell_A": [[3.976, 4.038, 0.0], [-7.952, 4.038, 0.0], [0.0, 0.0, 57.6]], "symbols": "Ba O Ti O O Ba O Ti O O Ba O Ti O O Ba O Ti O O Ba O Ti O O Ba O Ti O O Ba O Ti O O Ba O Ti O O Ba O Ti O O Ba O Ti O O Ba O Ti O O Ba O Ti O O Ba O Ti O O Ba O Ti O O Ba O Ti O O Se W Se Se W Se Se W Se Se W Se Se W Se Se W Se Se W Se Se W Se Se W Se Se W Se Se W Se Se W Se Se W Se Se W Se Se W Se Se W Se Se W Se Se W Se Se W Se Se W Se", "substrate_atoms": 75, "positions_from_the_learned_potential_A": [[-3.97, 4.06, 6.95], [-2.0, 6.01, 6.9], [-1.97, 6.11, 8.79], [-5.97, 3.97, 8.8], [-3.98, 6.02, 8.81], [-3.97, 4.05, 10.85], [-1.99, 6.01, 10.84], [-1.99, 6.13, 12.81], [-5.96, 3.95, 12.81], [-3.98, 6.01, 12.81], [-3.98, 4.05, 14.8], [-1.99, 6.01, 14.8], [-1.99, 6.13, 16.79], [-5.96, 3.95, 16.79], [-3.98, 6.01, 16.79], [-3.98, 4.05, 18.78], [-1.99, 6.01, 18.78], [-2.05, 6.14, 20.74], [-5.95, 3.94, 20.76], [-3.93, 6.0, 20.76], [-3.99, 4.05, 22.81], [-1.95, 6.0, 22.75], [-2.07, 6.15, 24.64], [-5.91, 3.9, 24.71], [-3.89, 5.98, 24.72], [0.01, 0.02, 6.95], [-5.97, 6.01, 6.9], [2.0, 2.07, 8.79], [1.99, 3.97, 8.8], [-0.01, 1.98, 8.81], [0.0, 0.01, 10.85], [-5.97, 6.01, 10.84], [1.99, 2.09, 12.81], [1.99, 3.95, 12.81], [0.0, 1.97, 12.81], [0.0, 0.01, 14.8], [-5.96, 6.01, 14.8], [1.99, 2.09, 16.79], [1.99, 3.95, 16.79], [0.0, 1.97, 16.79], [0.0, 0.01, 18.78], [-5.96, 6.01, 18.78], [1.92, 2.1, 20.75], [2.01, 3.94, 20.76], [0.04, 1.97, 20.76], [-0.02, 0.01, 22.81], [-5.94, 6.0, 22.74], [1.91, 2.1, 24.65], [2.03, 3.89, 24.72], [0.09, 1.94, 24.74], [0.01, 4.06, 6.95], [-2.0, 1.97, 6.9], [-1.97, 2.07, 8.79], [-1.99, 3.97, 8.8], [-0.01, 6.02, 8.81], [0.0, 4.05, 10.85], [-1.99, 1.97, 10.84], [-1.99, 2.09, 12.81], [-1.99, 3.95, 12.81], [0.0, 6.01, 12.81], [0.0, 4.05, 14.8], [-1.99, 1.97, 14.8], [-1.99, 2.09, 16.79], [-1.99, 3.95, 16.79], [0.0, 6.01, 16.79], [0.0, 4.05, 18.78], [-1.99, 1.97, 18.78], [-2.06, 2.1, 20.74], [-1.97, 3.94, 20.76], [0.05, 6.0, 20.76], [-0.02, 4.05, 22.82], [-1.97, 1.97, 22.75], [-2.06, 2.1, 24.64], [-1.95, 3.9, 24.74], [0.09, 5.97, 24.76], [-4.07, 5.3, 50.7], [-5.92, 5.85, 49.05], [-4.07, 5.3, 47.4], [-5.93, 5.88, 44.07], [-4.08, 5.33, 42.42], [-5.93, 5.88, 40.77], [-4.07, 5.32, 37.54], [-5.92, 5.88, 35.89], [-4.07, 5.32, 34.23], [-5.96, 5.96, 30.89], [-4.1, 5.41, 29.26], [-5.94, 5.97, 27.61], [-1.69, 2.88, 50.7], [-3.54, 3.43, 49.05], [-1.69, 2.87, 47.4], [-3.54, 3.46, 44.07], [-1.69, 2.9, 42.42], [-3.54, 3.46, 40.77], [-1.69, 2.9, 37.54], [-3.54, 3.45, 35.89], [-1.69, 2.9, 34.23], [-3.57, 3.55, 30.92], [-1.72, 3.01, 29.28], [-3.57, 3.54, 27.62], [-0.89, 6.11, 50.7], [-2.74, 6.66, 49.05], [-0.89, 6.1, 47.4], [-2.75, 6.69, 44.07], [-0.9, 6.13, 42.42], [-2.75, 6.69, 40.77], [-0.89, 6.13, 37.54], [-2.74, 6.68, 35.89], [-0.89, 6.13, 34.23], [-2.78, 6.78, 30.9], [-0.91, 6.22, 29.28], [-2.75, 6.75, 27.63], [-7.26, 4.49, 50.7], [-1.15, 1.0, 49.05], [-7.25, 4.49, 47.4], [-1.16, 1.03, 44.07], [-7.26, 4.52, 42.42], [-1.16, 1.03, 40.77], [-7.25, 4.52, 37.54], [-1.15, 1.03, 35.89], [-7.25, 4.52, 34.23], [-1.18, 1.12, 30.9], [-7.29, 4.61, 29.24], [-1.21, 1.14, 27.61], [1.49, 3.68, 50.7], [-0.36, 4.23, 49.05], [1.49, 3.68, 47.4], [-0.36, 4.26, 44.07], [1.49, 3.71, 42.42], [-0.36, 4.26, 40.77], [1.49, 3.71, 37.54], [-0.36, 4.26, 35.89], [1.49, 3.71, 34.23], [-0.38, 4.35, 30.92], [1.45, 3.81, 29.26], [-0.39, 4.35, 27.62]], "relaxed_positions_A": [[-3.97, 4.06, 6.95], [-2.0, 6.01, 6.9], [-1.97, 6.11, 8.79], [-5.97, 3.97, 8.8], [-3.98, 6.02, 8.81], [-3.97, 4.05, 10.85], [-1.99, 6.01, 10.84], [-1.99, 6.13, 12.81], [-5.96, 3.95, 12.81], [-3.98, 6.01, 12.81], [-3.98, 4.05, 14.8], [-1.99, 6.01, 14.8], [-1.99, 6.13, 16.79], [-5.96, 3.95, 16.79], [-3.98, 6.01, 16.79], [-3.98, 4.05, 18.78], [-1.99, 6.01, 18.78], [-2.05, 6.14, 20.75], [-5.95, 3.94, 20.76], [-3.93, 6.0, 20.76], [-3.99, 4.05, 22.82], [-1.96, 6.0, 22.76], [-2.07, 6.14, 24.63], [-5.92, 3.9, 24.71], [-3.9, 5.97, 24.72], [0.01, 0.02, 6.95], [-5.97, 6.01, 6.9], [2.0, 2.07, 8.79], [1.99, 3.97, 8.8], [-0.01, 1.98, 8.81], [0.0, 0.01, 10.85], [-5.97, 6.01, 10.84], [1.99, 2.09, 12.81], [1.99, 3.95, 12.81], [0.0, 1.97, 12.81], [0.0, 0.01, 14.8], [-5.96, 6.01, 14.8], [1.99, 2.09, 16.79], [1.99, 3.95, 16.79], [0.0, 1.97, 16.79], [0.0, 0.01, 18.78], [-5.96, 6.01, 18.78], [1.92, 2.1, 20.76], [2.0, 3.94, 20.76], [0.04, 1.97, 20.76], [-0.02, 0.01, 22.82], [-5.94, 6.0, 22.74], [1.91, 2.1, 24.65], [2.03, 3.89, 24.73], [0.09, 1.94, 24.74], [0.01, 4.06, 6.95], [-2.0, 1.97, 6.9], [-1.97, 2.07, 8.79], [-1.99, 3.97, 8.8], [-0.01, 6.02, 8.81], [0.0, 4.05, 10.85], [-1.99, 1.97, 10.84], [-1.99, 2.09, 12.81], [-1.99, 3.95, 12.81], [0.0, 6.01, 12.81], [0.0, 4.05, 14.8], [-1.99, 1.97, 14.8], [-1.99, 2.09, 16.79], [-1.99, 3.95, 16.79], [0.0, 6.01, 16.79], [0.0, 4.05, 18.78], [-1.99, 1.97, 18.78], [-2.05, 2.1, 20.74], [-1.97, 3.94, 20.76], [0.05, 6.0, 20.76], [-0.02, 4.04, 22.83], [-1.97, 1.97, 22.76], [-2.07, 2.09, 24.64], [-1.95, 3.89, 24.75], [0.08, 5.97, 24.76], [-4.1, 5.37, 50.61], [-5.94, 5.92, 48.96], [-4.1, 5.37, 47.31], [-5.95, 5.95, 43.98], [-4.1, 5.4, 42.33], [-5.95, 5.95, 40.68], [-4.09, 5.4, 37.45], [-5.94, 5.95, 35.8], [-4.09, 5.4, 34.14], [-5.95, 5.96, 30.89], [-4.09, 5.41, 29.26], [-5.93, 5.97, 27.6], [-1.71, 2.95, 50.61], [-3.56, 3.5, 48.96], [-1.71, 2.95, 47.31], [-3.57, 3.53, 43.98], [-1.72, 2.98, 42.33], [-3.57, 3.53, 40.68], [-1.71, 2.98, 37.45], [-3.56, 3.53, 35.8], [-1.71, 2.98, 34.14], [-3.56, 3.55, 30.93], [-1.71, 3.01, 29.27], [-3.56, 3.54, 27.61], [-0.92, 6.18, 50.61], [-2.76, 6.73, 48.96], [-0.92, 6.18, 47.31], [-2.77, 6.76, 43.98], [-0.92, 6.21, 42.33], [-2.77, 6.76, 40.68], [-0.91, 6.21, 37.45], [-2.76, 6.76, 35.8], [-0.91, 6.21, 34.14], [-2.77, 6.78, 30.9], [-0.9, 6.22, 29.27], [-2.74, 6.75, 27.61], [-7.28, 4.56, 50.61], [-1.17, 1.08, 48.96], [-7.28, 4.56, 47.31], [-1.18, 1.11, 43.98], [-7.28, 4.59, 42.33], [-1.18, 1.11, 40.68], [-7.27, 4.59, 37.45], [-1.17, 1.1, 35.8], [-7.28, 4.59, 34.14], [-1.17, 1.12, 30.9], [-7.28, 4.61, 29.23], [-1.2, 1.14, 27.6], [1.47, 3.76, 50.61], [-0.38, 4.31, 48.96], [1.47, 3.76, 47.31], [-0.39, 4.34, 43.98], [1.47, 3.79, 42.33], [-0.38, 4.34, 40.68], [1.47, 3.78, 37.45], [-0.38, 4.33, 35.8], [1.47, 3.78, 34.14], [-0.37, 4.35, 30.93], [1.46, 3.81, 29.25], [-0.38, 4.35, 27.61]], "largest_force_eV_per_A": 0.026}, "notes_on_the_results": {"warnings": ["Alone, the slab of WSe₂ has rearranged, moving an atom of Se by 1.9 Å. Its bare levels are that slab's, and the work is measured against it."]}, "run_times": ["structure search with the learned potential PET-MAD and D3 (135 atoms): 230 s on 16 vCPUs (Intel Xeon).", "r²SCAN+rVV10 potentials and edges of a bulk crystal in our DFT code, 2 runs (5 to 6 atoms): 6 to 7 s each on 16 vCPUs (AMD EPYC, Intel Xeon).", "HSE06 band edges of a bulk crystal in our DFT code, 2 runs (5 to 6 atoms): 14 to 15 s each on 16 vCPUs (AMD EPYC, Intel Xeon).", "r²SCAN+rVV10 relaxation of a slab in our DFT code, 5 runs (60 to 135 atoms): 80 to 800 s each on 16 vCPUs (AMD EPYC, Intel Xeon).", "r²SCAN+rVV10 single point of a slab in our DFT code, 5 runs (60 to 135 atoms): 49 to 542 s each on 16 vCPUs (AMD EPYC, Intel Xeon)."]}